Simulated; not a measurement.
{"film": "amorphous InGaZnO₄", "defect": "one F in place of an O", "series": "F atoms in place of O in amorphous InGaZnO₄, from site to site", "method": "Plane-wave PAW DFT in our DFT code, at the one k-point (¼, ¼, ¼) and at the film's own fixed lattice. r²SCAN found the structures, with the middle of a smooth cutoff at 330 eV in the searches and then at 540 eV. HSE06, DD-PBE0 and HISS are single points at those structures, at 510 eV. DD-PBE0 has 1/ε∞ = 0.276 of exact exchange, by the film's calculated ε∞, and HISS is a double range-separated hybrid. An even number of electrons was relaxed without spin, and then tested for a lower magnetic state in r²SCAN, but not in the hybrids. \"HSE06, relaxed\" is no single point, but has each structure converged again in HSE06. At each charge DFT relaxed starting structures about the site. Where a first round of those gave a form of the wanted sort, with an even number of electrons, a learned potential proposed more. The lowest form of that sort was taken, which needn't be the lowest in the cell. Where hops were searched, it then settled, step by step, into any lower minimum that it reaches with its charge kept, either over less than 0.2 eV or, if that minimum is no hop away, by a way no higher than its lowest hop. The film wasn't annealed about it. At +1 it's the ion F⁻ at the chosen O's site, or within 2.5 Å of it. At −1, r²SCAN searched for a form that traps two further electrons on metals, of which one lies within 4.2 Å of that site or of the ion. Where there is none, or the level (+1/−1) lies over the conduction edge, it's a shallow donor as far as this search shows, and any such trap is at most metastable. Its starts had the ion at or beside its site, so that form and level are for an ion that has had no time to diffuse away. Parting into a neutral vacancy and a distant ion is often lower, and is estimated apart, where both were calculated. That adds the vacancy's formation energy to that of the added ion that is its cell's lowest in r²SCAN, with no interaction or barrier. Charge 0 wasn't searched, since all three traps of one electron that we tested gave it to the band in a larger cell. A hop moves the defect by over 1.5 Å, or changes which anions are bonded to each other. It keeps its charge all the way, and in r²SCAN has a barrier back of at least 0.15 eV. Ways on which the charge leaves for a band weren't aimed at, and don't count. A move of under 2.5 Å counts only if the ion both loses a metal and gains one. Changing places with an O was hardly searched. A hop may only cross the void that it's in, and leaving that can take several times as much, so the lowest doesn't show how mobile it is. Its hops were aimed at places between the film's atoms. Most leave its own site vacant, though an O may move in. Those by way of a second vacancy, which may be far lower, weren't searched. A hop's barrier is r²SCAN's highest saddle over the start, with no zero-point energy or correction for images. Where it has several, those within 0.1 eV of that one were tested too, and some lower ones, as where its prefactor is large. Its rate adds the waiting time over any of them that lengthens the wait by a quarter or more in some method. An untested one may still be the slowest. A rate is along that one way, and counts no time in any minimum but the start. A hop's end may fall further. A single hop may be undone, so these aren't the activation energies of diffusion. Climbing-image nudged elastic bands (NEBs) ran towards the likeliest neighbouring minima. A saddle was sought at each hump, and any that converged was relaxed down both sides, until saddles, or NEBs with no hump, joined the two ends, or a few rounds had run. The lowest hops found are given, with each sort of end in turn. Rates are from harmonic transition-state theory with quantum modes and no thermal expansion, times Skodje and Truhlar's tunnelling factor for a parabolic barrier. A prefactor is one saddle's rate divided by exp(−barrier/kT), so it includes the zero-point energy, which the barrier leaves out. Every method's rate has r²SCAN's prefactor, in which any other mode within 15 cm⁻¹ of zero counts as 15. The modes are the whole cell's, at the lower cutoff. Structures and charges are r²SCAN's. A way that was still unjoined after a few rounds of NEBs was dropped, unless those put it under every joined hop, in which case more were run. In, Ga and Zn count as bonded to O, F or N within 2.65, 2.35 and 2.5 Å, and to Cl within 0.35 more. Two anions are bonded within 2.1 Å, or 2.3 with Cl. A metal's count of O leaves out an added O₂. Its bond to O is broken or made if it passes that length by 0.15 Å on both sides.", "film's_making": "The film is modelled by 8 cubic, periodic and stoichiometric cells of 168 atoms, with no surface and no hydrogen of their own. A learned potential cooled each from a melt, at 10 K/ps from 1,900 to 700 K, at no pressure. r²SCAN relaxed the cells to zero pressure, though a cube keeps a shear stress of about 1 GPa, and aged them: it put a vacancy (neutral, and +2) or a proton at each O, or a hydride beside each metal atom, relaxed, undid that and relaxed again, and kept any form that was over 0.04 eV lower with no O–O or metal–metal bond. A wider search can still find lower ones. A sputtered or ALD film isn't made so, and its structure may differ.", "known_errors": "At 14 sites of seven such defects in two compositions, r²SCAN's search was repeated with about twice the starts and paths. Two, of F and Cl in an O's place, found lower starts and hadn't ended. Of the others' 14 lowest barriers, eight stayed within 0.05 eV, and six fell, by 3 to 23%, so a lower hop is often missed. Converged again in cells four times as large, in r²SCAN at the lower cutoff, 13 barriers moved by 0.06 eV (root mean square; 4% of their mean), and one of them by about 20%. Another, which moves 26 atoms, didn't converge there. At the same structures, 94 r²SCAN barriers, none of them O₂'s, differed in VASP by 0.05 eV (root mean square; 4% of their mean), and the oxide ion's by 9%. Against the RPA at the same structures, 131 barriers of F, Cl, N₂ and the oxide ion differed by 8% in r²SCAN, 4% in HSE06, 5% in DD-PBE0 and 14% in HISS (root mean squares, over their mean of 1.3 eV). These defects' prefactors weren't tested, and nor was the harmonic approximation.", "lab_check": "We know of no measured barrier or rate that is surely this defect's, so these values are unchecked.", "cell": {"atoms": "In24 Ga24 Zn24 O96", "side_Å": 12.93, "film's_density_g/cm³": 5.84}, "site": "cell 1, site 97 (InGa2Zn), an O that was chosen at random, apart from its cell's others, though its defect then led to a lower form of the cell", "charges": [{"charge": "+1", "start": {"it_is": "a fluoride ion", "its_anions": [{"atom": "F", "its_metals_(and_how_many_O_each_has)": "Ga at 2.05 Å (4 O), Zn at 2.16 Å (3 O), In at 2.33 Å (5 O)", "Bader_charge_e": -0.81}]}, "search": "18 relaxations at neighbouring places, 15 NEBs and 17 saddles, some of which may be the same", "hops": [{"hop": "F moves to another place", "its_move_Å": 3.53, "its_metals": {"kept": "none", "lost": "InGaZn", "gained": "GaZn"}, "from_its_site_at_the_start_and_the_end_Å": [0.2, 3.7], "an_O_ends_within_1_Å_of_where_it_was": false, "saddles_on_the_way": 1, "film's_change": {"furthest_move": "F by 3.53 Å", "move_over_0.5_Å": "1 F, 2 Ga and 6 O", "bonds_broken": "1 In–O and 3 Ga–O", "bonds_made": "1 Ga–O and 1 Zn–O"}, "saddle": {"its_unstable_mode_moves_most": "F", "its_anions": [{"atom": "F", "its_metals_(and_how_many_O_each_has)": "Ga at 1.83 Å (4 O), Zn at 2.12 Å (3 O)", "Bader_charge_e": -0.77}], "atoms_within_3.5_Å_of_the_moving_F_xyz": "F 0.00 0.00 0.00; Ga 1.76 0.27 -0.42; Zn -0.95 1.42 -1.25; O -2.33 0.24 -0.61; O 1.07 1.93 -1.05; O 1.80 -1.52 0.68; O -0.98 -1.65 2.57; O 2.48 -0.24 -2.11; Ga 1.41 -2.94 -0.38; Zn 0.54 3.26 0.28; In 1.08 -1.54 2.80; O 3.28 0.63 0.51; O -0.33 -3.40 -0.01; O 1.13 0.53 3.20", "imaginary_wavenumber_cm⁻¹": 107}, "end": {"it_is": "a fluoride ion", "its_anions": [{"atom": "F", "its_metals_(and_how_many_O_each_has)": "Ga at 1.99 Å (4 O), Zn at 2.40 Å (4 O)", "Bader_charge_e": -0.81}]}, "end_over_the_start_eV": {"r²SCAN": 1.72, "HSE06": 1.81, "DD-PBE0": 1.84, "HISS": 1.92, "HSE06, relaxed": 1.81}, "barrier_eV": {"r²SCAN": 2.14, "HSE06": 2.25, "DD-PBE0": 2.28, "HISS": 2.47, "HSE06, relaxed": 2.24}, "barrier's_range_across_methods": {"eV": 0.34, "percent_of_their_mean": 15}, "zero-point_change_eV": -0.05, "rates": {"100 °C": {"prefactor_THz": 250.0, "log10_of_the_rate_per_second": {"r²SCAN": -14.4, "HSE06": -15.9, "DD-PBE0": -16.4, "HISS": -19.0, "HSE06, relaxed": -15.8}, "range_in_decades": 4.6}, "250 °C": {"prefactor_THz": 220.0, "log10_of_the_rate_per_second": {"r²SCAN": -6.2, "HSE06": -7.3, "DD-PBE0": -7.7, "HISS": -9.5, "HSE06, relaxed": -7.2}, "range_in_decades": 3.2}, "400 °C": {"prefactor_THz": 210.0, "log10_of_the_rate_per_second": {"r²SCAN": -1.7, "HSE06": -2.5, "DD-PBE0": -2.8, "HISS": -4.2, "HSE06, relaxed": -2.4}, "range_in_decades": 2.5}}}], "barriers_of_the_other_hops_that_were_found,_in_r²SCAN_at_the_lower_cutoff_eV": [2.19, 2.52, 2.84, 2.97, 3.23]}], "note_on_the_runs": "A run of rough relaxations has up to four, with the time of all and the steps of the longest.", "run_times": ["rough r²SCAN relaxations of a search, in our DFT code, 5 runs (168 atoms): 793 to 1,453 s each on 4 vCPUs (AMD EPYC, Intel Xeon).", "rough r²SCAN bands, with their saddles and descents, in our DFT code, 15 runs (168 atoms): 993 to 5,824 s each on 4 vCPUs (AMD EPYC, Intel Xeon).", "r²SCAN saddle search and single point, in our DFT code (168 atoms): 205 s on 8 vCPUs (AMD EPYC).", "single points in HSE06, DD-PBE0, HISS, with the search for lower states, in our DFT code, 2 runs (168 atoms): 40 to 41 s each on one H100.", "HSE06 saddle search and single point, in our DFT code (168 atoms): 34 s on one H100.", "r²SCAN relaxation and single point, in our DFT code (168 atoms): 169 s on 8 vCPUs (AMD EPYC).", "HSE06 relaxation and single point, in our DFT code (168 atoms): 26 s on one H100.", "the whole cell's rough r²SCAN force constants, by finite differences, in our DFT code, 2 runs (168 atoms): 218 to 230 s each on one H100."]}